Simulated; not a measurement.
{"series": "Adsorption of aromatic rings on Si(100)-(2×1), with one OH and one H on each dimer, and every OH on the same side of the row", "what_changes": "the ring", "about": "These values are gathered from the members' own records, and the series may have further members that aren't given here. A pair of members is compared in the methods that have both. The methods disagree on it if two put it in opposite orders, each by more than any stated margin, and it's otherwise too close to tell if one is within that margin. Signs are counted likewise. A percentage is null where the mean size is within the margin. Agreement between methods doesn't show that they're right.", "quantities": [{"quantity": "adsorption energy, in eV", "methods_and_checks": ["Plane-wave PAW DFT, with one adsorbate in a periodic slab's cell. A learned potential proposed the poses, r²SCAN+rVV10 relaxed the best, and the other functionals took its lowest structure, which they relaxed again on metals and left as it was elsewhere, so another form may be lower in them. Each value is for the lowest structure found in which the adsorbate stays whole, counted from the clean slab and the free adsorbate, and is negative for binding. A member that reacted in every start, or in effect in its lowest structure, is missing. Reactions weren't searched for and no barrier was calculated, so a member with no remark on a lower product may be only metastable too. Members can also differ in their cell, as each one's coverage shows, and unlike surfaces in their slab's thickness and in how fully they're ended."], "members": [{"member": "C6H6", "note": "0.8 per nm²; no bond to the surface; counted from a metastable form of the clean slab; its class is unchecked against measurements", "r²SCAN+rVV10": -0.41, "rev-vdW-DF2": -0.37, "RPBE-D3": -0.4, "HSE06-D3": -0.45, "ωB97M-V": -0.44}, {"member": "pyridine", "note": "0.8 per nm²; hydrogen-bonded; counted from a metastable form of the clean slab; its class is unchecked against measurements", "r²SCAN+rVV10": -0.7, "rev-vdW-DF2": -0.71, "RPBE-D3": -0.68, "HSE06-D3": -0.77, "ωB97M-V": -0.68}, {"member": "pyrrole", "note": "0.8 per nm²; hydrogen-bonded; counted from a metastable form of the clean slab; its class is unchecked against measurements", "r²SCAN+rVV10": -0.62, "rev-vdW-DF2": -0.58, "RPBE-D3": -0.56, "HSE06-D3": -0.64, "ωB97M-V": -0.62}, {"member": "thiophene", "note": "0.8 per nm²; no bond to the surface; counted from a metastable form of the clean slab; its class is unchecked against measurements", "r²SCAN+rVV10": -0.45, "rev-vdW-DF2": -0.42, "RPBE-D3": -0.42, "HSE06-D3": -0.49, "ωB97M-V": -0.49}, {"member": "imidazole", "note": "0.8 per nm²; hydrogen-bonded; counted from a metastable form of the clean slab; its class is unchecked against measurements", "r²SCAN+rVV10": -0.82, "rev-vdW-DF2": -0.78, "RPBE-D3": -0.73, "HSE06-D3": -0.82, "ωB97M-V": -0.78}, {"member": "triazole", "note": "0.8 per nm²; hydrogen-bonded; counted from a metastable form of the clean slab; its class is unchecked against measurements", "r²SCAN+rVV10": -0.83, "rev-vdW-DF2": -0.84, "RPBE-D3": -0.76, "HSE06-D3": -0.88, "ωB97M-V": -0.81}, {"member": "benzotriazole", "note": "0.8 per nm²; hydrogen-bonded; counted from a metastable form of the clean slab; its class is unchecked against measurements", "r²SCAN+rVV10": -0.91, "rev-vdW-DF2": -0.9, "RPBE-D3": -0.84, "HSE06-D3": -0.95, "ωB97M-V": -0.91}], "agreement": {"margin": 0.05, "all methods": {"on_each_member's_sign": {"agree": 7, "disagree": 0}, "on_each_pair's_order": {"agree": 18, "disagree": 0, "too_close_to_tell": 3}}, "rev-vdW-DF2 against r²SCAN+rVV10": {"on_each_member's_sign": {"agree": 7, "disagree": 0}, "on_each_pair's_order": {"agree": 19, "disagree": 0, "too_close_to_tell": 2}, "mean_difference": 0.02, "mean_absolute_difference_as_percent_of_the_mean_size": 3.8, "mean_absolute_difference_in_changes_between_members_as_percent_of_their_mean_size": 11.4}, "RPBE-D3 against r²SCAN+rVV10": {"on_each_member's_sign": {"agree": 7, "disagree": 0}, "on_each_pair's_order": {"agree": 18, "disagree": 0, "too_close_to_tell": 3}, "mean_difference": 0.05, "mean_absolute_difference_as_percent_of_the_mean_size": 7.4, "mean_absolute_difference_in_changes_between_members_as_percent_of_their_mean_size": 15.4}, "HSE06-D3 against r²SCAN+rVV10": {"on_each_member's_sign": {"agree": 7, "disagree": 0}, "on_each_pair's_order": {"agree": 18, "disagree": 0, "too_close_to_tell": 3}, "mean_difference": -0.0371, "mean_absolute_difference_as_percent_of_the_mean_size": 5.5, "mean_absolute_difference_in_changes_between_members_as_percent_of_their_mean_size": 11.0}, "ωB97M-V against r²SCAN+rVV10": {"on_each_member's_sign": {"agree": 7, "disagree": 0}, "on_each_pair's_order": {"agree": 19, "disagree": 0, "too_close_to_tell": 2}, "mean_difference": 0.00143, "mean_absolute_difference_as_percent_of_the_mean_size": 3.2, "mean_absolute_difference_in_changes_between_members_as_percent_of_their_mean_size": 14.6}}}]}